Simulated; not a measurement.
{"material": "Cmcm TiSi₂(021) on C2/c SrAl₄O₇(110)", "family": "metals on semiconductors and insulators", "design": {"substrate": "SrAl4O7", "film": "TiSi2 Cmcm", "fit": 1}, "method": "One abrupt interface between two stoichiometric slabs in vacuum, at 0 K, with the film strained to the substrate. Indices are on the axes of each space group's standard setting. Each crystal was relaxed beforehand in r²SCAN+rVV10 in VASP. The learned potential PET-MAD ranked its faces and endings, and with D3 chose the arrangement, and but for magnetic metals and some other magnets set the film's thinning and inner displacements and each slab's far face, which DFT holds as they are. r²SCAN+rVV10 in our DFT code (PAW, 480 eV, dipole correction) relaxed up to 6 Å on each side of the interface, and the same atoms of each slab alone, for up to three pairs of endings. The values are those of the pair with the highest work of separation less the cost of its two cuts, which is the potential's less what the bare slabs gain in DFT. Band edges are those of the unstrained bulk crystals in HSE06, plus any spin–orbit shift from r²SCAN in VASP, lined up by the atoms' potentials in each slab's middle, and followed to the interface along any field there.", "check_against_measurements": {"summary": "The barriers were compared with published measurements on 249 pairs, whatever face was measured and with a pair's two barriers related by its measured gap, and were 0.45 eV off for electrons and 0.53 for holes (root mean square), with the largest misses on wide gaps. Their differences between two substrates under one metal beat predicting none, though for electrons only narrowly without the gaps of over 5 eV, but those between two metals on one substrate didn't: they were 0.44 eV off against 0.38, though 70% of those measured at 0.2 eV or more had the right sign. The works were compared with those of 62 pairs, mostly from liquid drops on ceramics or glass and then raised by 28% (the median by which the solid metals' calculated surface energies exceed their liquids' measured surface tensions), and were 0.76 J/m² too high on average, most of all on nitrides, SiC and diamond, and their differences were worse than predicting none (1.04 against 0.54 J/m²). The dipole is unchecked. Where two metals' barriers were calculated to differ by 0.65 eV or more, the measured difference was typically a third of that, so a ranking of metals is the calculation's, and may not hold in real contacts. The 25 electron barriers that were calculated at 0.6 eV or less, with 1.5 eV or more for holes, were 0.5 eV too low on average. About a fifth of the library was added after this comparison: most of its magnets, ordered alloys and semimetals, every crystal of over 24 atoms, and those with Pr, Nd or a noble gas. Eleven electron barriers with those metals, seven of them Cr's, were then 0.77 eV off, or 0.43 without Cr on BN, which was 2.2 eV too low. Three more were stopped unfinished.", "properties": {"electron barrier": {"bar": "missed, with an error in a change of substrate of 0.63 eV, against a bar of 0.40 and 1.31 for predicting no change", "least_change_taken_as_resolved": "0.65 eV"}, "hole barrier": {"bar": "missed, with an error in a change of substrate of 0.80 eV, against a bar of 0.40 and 1.71 for predicting no change", "least_change_taken_as_resolved": "0.8 eV"}}, "failed": {"a barrier's change between two metals on one substrate": "an error of 0.44 eV, against a bar of 0.40 and 0.38 for predicting no change", "work of separation": "an error in a change of 1.04 J/m², against a bar of 0.45 and 0.54 for predicting no change"}}, "known_limit": "Against measurements of liquid metals on crystals with a gap, this method's works of separation did worse than predicting no change. They are those of ideal, clean faces, and can be many times the measured ones, above all on diamond, SiC and nitrides.", "warnings": ["Nothing tests how far the two crystals would react in time, or whether this interface could be grown. Other faces, endings or oxygen contents can give very different values."], "substrate": {"formula": "SrAl4O7", "space_group": "C2/c", "lattice_lengths_A": [13.008, 9.011, 5.534], "face": "(110)", "cells_in_the_ending": 1, "outer_planes_before_relaxing": "AlO, O₂ at 0.5 Å, Sr at 0.8 Å, AlO at 1.3 Å", "on_the_relaxed_bare_face": "each element's outermost atom lies at a depth of 0.0 Å for O, 0.5 Å for Al and 0.8 Å for Sr", "hse06_gap_eV": 5.59, "r2scan_rvv10_gap_without_spin_orbit_coupling_eV": 4.42, "spin_orbit_coupling_included": true, "bare_ionisation_energy_eV": 6.87, "bare_electron_affinity_eV": 1.28}, "film": {"formula": "TiSi2", "space_group": "Cmcm", "lattice_lengths_A": [3.522, 13.501, 3.563], "face": "(021)", "cells_in_the_ending": 1, "outer_planes_before_relaxing": "Si, Si at 0.4 Å, Ti₂ at 1.2 Å, Si at 1.9 Å", "on_the_relaxed_bare_face": "each element's outermost atom lies at a depth of 0.0 Å for Si and 1.0 Å for Ti", "note": "The lattice lengths are the unstrained crystal's, and the bare levels the strained film's.", "bare_work_function_eV": 4.96}, "fit": "3 cells of TiSi₂(021) on 2 of SrAl₄O₇(110), with [11-2] along [1-10], in 85.3 Å² and 216 atoms; the film is strained by +4.8% and +0.9% in the plane and −1.4% along its normal", "values": {"electron_barrier_eV": 1.48, "hole_barrier_eV": 4.11, "work_of_separation_J_per_m2": 1.38, "shortest_distance_across_A": 1.7, "interface_dipole_eV": 2.2}, "standard_errors": {}, "definitions": {"electron_barrier_eV": "The substrate's conduction edge less the Fermi level.", "hole_barrier_eV": "The Fermi level less the substrate's valence edge.", "work_of_separation_J_per_m2": "The energy to part the interface into two relaxed slabs, with the film still strained.", "shortest_distance_across_A": "The shortest distance between an atom of the substrate and one of the film.", "interface_dipole_eV": "How far joining raises the film's levels against the substrate's, from where a common vacuum level puts them."}, "search": ["the learned potential PET-MAD, with D3's dispersion, relaxed 32 placings, and has a work of separation of 1.60 J/m² for this one", "SrAl₄O₇ ends, before relaxing and in one cell of its face, in AlO, O₂ at 0.5 Å, Sr at 0.8 Å, AlO at 1.3 Å", "TiSi₂ ends, before relaxing and in one cell of its face, in Si, Si at 0.4 Å, Ti₂ at 1.2 Å, Si at 1.9 Å"], "other_endings": [], "bonding": "shortest distance across 1.70 Å (Si–O, the film's atom first); contacts within 1.17 times their covalent radii and 0.7 Å of both atoms' shortest: Si–O 4.7 per nm² at 1.70–1.90 Å, Si–Al 1.2 per nm² at 2.61 Å, Ti–Al 2.3 per nm² at 2.75–2.84 Å, Si–Sr 1.2 per nm² at 3.24 Å, Ti–Sr 2.3 per nm² at 3.59–3.87 Å", "structure": {"cell_A": [[-1.801, 7.704, 0.0], [-11.068, 0.0, 0.0], [0.0, 0.0, 48.0]], "symbols": "O Al O O Sr O Al Al O O Al O O Al O O Al Al O Sr O O Al O O Al O O Sr O Al Al O O Al O O Al O O Al Al O Sr O O Al O O Al O O Sr O Al Al O O Al O O Al O O Al Al O Sr O O Al O O Al O O Sr O Al Al O O Al O O Al O O Al Al O Sr O O Al O O Al O O Sr O Al Al O O Al O O Al O O Al Al O Sr O O Al O O Al O O Sr O Al Al O O Al O O Al O O Al Al O Sr O O Al O Si Si Ti Ti Si Si Si Si Ti Ti Si Si Si Si Ti Ti Si Si Si Si Ti Ti Si Si Si Si Ti Ti Si Si Si Si Ti Ti Si Si Si Si Ti Ti Si Si Si Si Ti Ti Si Si Si Si Ti Ti Si Si Si Si Ti Ti Si Si Si Si Ti Ti Si Si Si Si Ti Ti Si Si", "substrate_atoms": 144, "positions_from_the_learned_potential_A": [[-2.52, 6.04, 7.11], [-6.61, 5.31, 7.56], [-3.12, 1.97, 7.62], [-5.34, 6.39, 7.76], [-5.08, 0.81, 7.87], [-1.03, 3.84, 8.43], [-3.74, 6.12, 8.37], [-2.67, 3.03, 8.85], [-3.8, 4.46, 9.12], [-3.11, 7.38, 9.39], [-5.35, 3.79, 9.78], [-5.01, 2.11, 10.05], [-2.23, 2.39, 10.44], [-1.86, 0.7, 10.66], [-5.89, 4.8, 11.05], [-3.45, 0.02, 11.21], [-4.63, 1.31, 11.55], [-5.34, 6.13, 12.01], [-0.69, 0.6, 12.02], [-2.22, 3.87, 12.49], [-3.77, 5.87, 12.73], [-4.09, 2.23, 12.9], [-2.58, 7.03, 13.29], [-6.54, 6.28, 13.3], [-6.2, 3.46, 14.47], [-4.63, 2.7, 14.48], [-3.12, 7.5, 14.86], [-3.43, 3.87, 15.03], [-4.99, 5.87, 15.27], [-4.72, 1.43, 15.74], [-1.86, 3.62, 15.75], [-0.78, 0.72, 16.21], [-1.95, 2.02, 16.55], [-1.32, 4.96, 16.69], [-3.54, 1.35, 17.08], [-4.99, 7.37, 17.35], [-2.22, 7.64, 17.72], [-1.86, 5.96, 17.99], [-4.08, 2.34, 18.38], [-3.45, 5.28, 18.52], [-4.63, 6.58, 18.86], [-3.54, 3.68, 19.32], [-6.22, 5.87, 19.34], [-0.42, 1.43, 19.8], [-1.97, 3.44, 20.04], [-4.09, 7.5, 20.21], [-6.31, 4.6, 20.6], [-4.74, 3.84, 20.61], [-4.4, 1.02, 21.78], [-2.83, 0.27, 21.79], [-1.32, 5.07, 22.17], [-1.63, 1.43, 22.34], [-3.18, 3.44, 22.58], [-4.73, 6.73, 23.1], [-5.59, 1.16, 23.04], [-6.31, 5.95, 23.55], [-1.89, 7.33, 23.88], [-5.07, 2.52, 23.96], [-3.5, 6.71, 24.38], [-3.16, 5.02, 24.69], [-5.94, 5.1, 25.05], [-5.6, 3.39, 25.31], [-2.15, 0.06, 25.69], [-1.61, 3.04, 26.03], [-2.94, 4.23, 26.21], [-1.65, 1.38, 26.68], [-4.36, 3.23, 26.58], [-5.73, 6.65, 27.08], [-5.52, 0.87, 27.1], [-2.99, 5.38, 27.54], [-4.52, 2.08, 27.97], [-2.79, 1.31, 28.06], [-8.05, 6.04, 7.11], [-12.15, 5.31, 7.56], [-8.66, 1.97, 7.62], [-10.88, 6.39, 7.76], [-10.61, 0.81, 7.87], [-6.56, 3.84, 8.43], [-9.27, 6.12, 8.37], [-8.21, 3.03, 8.85], [-9.34, 4.46, 9.12], [-8.64, 7.38, 9.39], [-10.88, 3.79, 9.78], [-10.54, 2.11, 10.05], [-7.76, 2.39, 10.44], [-7.4, 0.7, 10.66], [-11.42, 4.8, 11.05], [-8.98, 0.02, 11.21], [-10.17, 1.31, 11.55], [-10.88, 6.13, 12.01], [-6.22, 0.6, 12.02], [-7.75, 3.87, 12.49], [-9.3, 5.87, 12.73], [-9.62, 2.23, 12.9], [-8.11, 7.03, 13.29], [-12.07, 6.28, 13.3], [-11.74, 3.46, 14.47], [-10.16, 2.7, 14.48], [-8.65, 7.5, 14.86], [-8.97, 3.87, 15.03], [-10.52, 5.87, 15.27], [-10.25, 1.43, 15.74], [-7.39, 3.62, 15.75], [-6.31, 0.72, 16.21], [-7.49, 2.02, 16.55], [-6.85, 4.96, 16.69], [-9.08, 1.35, 17.08], [-10.52, 7.37, 17.35], [-7.75, 7.64, 17.72], [-7.4, 5.96, 17.99], [-9.62, 2.34, 18.38], [-8.98, 5.28, 18.52], [-10.16, 6.58, 18.86], [-9.08, 3.68, 19.32], [-11.75, 5.87, 19.34], [-5.95, 1.43, 19.8], [-7.5, 3.44, 20.04], [-9.62, 7.5, 20.21], [-11.84, 4.6, 20.6], [-10.27, 3.84, 20.61], [-9.93, 1.02, 21.78], [-8.36, 0.27, 21.79], [-6.85, 5.07, 22.17], [-7.17, 1.43, 22.34], [-8.72, 3.44, 22.58], [-10.23, 6.7, 23.05], [-11.12, 1.22, 23.05], [-11.82, 6.0, 23.49], [-7.48, 7.28, 23.89], [-10.65, 2.57, 24.02], [-9.07, 6.62, 24.42], [-8.64, 4.94, 24.66], [-11.45, 5.25, 25.03], [-11.08, 3.58, 25.34], [-9.67, 7.56, 25.74], [-7.16, 2.76, 25.96], [-8.23, 4.19, 26.18], [-7.21, 1.11, 26.73], [-9.81, 3.47, 26.59], [-11.79, 6.85, 26.91], [-11.14, 1.24, 27.35], [-7.56, 5.09, 27.52], [-10.01, 2.43, 28.03], [-8.55, 1.15, 27.99], [-5.38, 2.17, 40.89], [-7.21, 6.32, 40.48], [-7.22, 3.75, 39.86], [-7.23, 0.51, 39.63], [-9.06, 5.59, 39.04], [-5.38, 2.36, 38.59], [-5.39, 0.1, 37.84], [-7.22, 4.72, 37.42], [-7.22, 2.13, 36.77], [-9.05, 6.5, 36.5], [-5.37, 3.93, 35.9], [-5.39, 0.79, 35.52], [-7.21, 6.23, 34.71], [-7.24, 3.11, 34.33], [-7.23, 0.52, 33.72], [-9.06, 4.89, 33.44], [-5.38, 2.33, 32.85], [-7.19, 6.89, 32.42], [-7.2, 4.66, 31.61], [-7.22, 1.51, 31.26], [-9.03, 6.52, 30.67], [-5.36, 3.31, 30.4], [-5.38, 0.65, 29.95], [-7.36, 4.68, 29.16], [-1.69, 2.17, 40.89], [-3.52, 6.32, 40.48], [-3.53, 3.75, 39.86], [-3.54, 0.51, 39.63], [-5.37, 5.59, 39.04], [-1.69, 2.36, 38.59], [-1.7, 0.1, 37.84], [-3.53, 4.72, 37.42], [-3.54, 2.13, 36.77], [-5.36, 6.5, 36.5], [-1.68, 3.93, 35.9], [-1.7, 0.79, 35.52], [-3.52, 6.23, 34.71], [-3.52, 3.11, 34.33], [-3.54, 0.52, 33.73], [-5.36, 4.91, 33.45], [-1.66, 2.32, 32.81], [-3.5, 6.9, 32.39], [-3.52, 4.67, 31.6], [-3.54, 1.5, 31.3], [-5.37, 6.47, 30.66], [-1.72, 3.31, 30.42], [-2.02, 0.69, 29.66], [-3.44, 4.92, 29.14], [-9.07, 2.17, 40.89], [-10.9, 6.32, 40.48], [-10.91, 3.75, 39.86], [-10.92, 0.51, 39.63], [-1.68, 5.59, 39.04], [-9.07, 2.36, 38.59], [-9.08, 0.1, 37.84], [-10.9, 4.72, 37.42], [-10.91, 2.13, 36.77], [-1.67, 6.5, 36.5], [-9.06, 3.93, 35.9], [-9.08, 0.79, 35.52], [-10.89, 6.23, 34.71], [-10.91, 3.11, 34.35], [-10.93, 0.52, 33.71], [-1.69, 4.9, 33.45], [-9.11, 2.28, 32.83], [-10.89, 6.89, 32.41], [-10.92, 4.64, 31.62], [-10.94, 1.43, 31.07], [-1.65, 6.52, 30.63], [-9.06, 3.29, 30.5], [-8.86, 0.68, 29.71], [-10.82, 4.87, 29.3]], "relaxed_positions_A": [[-2.52, 6.04, 7.11], [-6.61, 5.31, 7.56], [-3.12, 1.97, 7.62], [-5.34, 6.39, 7.76], [-5.08, 0.81, 7.87], [-1.03, 3.84, 8.43], [-3.74, 6.12, 8.37], [-2.67, 3.03, 8.85], [-3.8, 4.46, 9.12], [-3.11, 7.38, 9.39], [-5.35, 3.79, 9.78], [-5.01, 2.11, 10.05], [-2.23, 2.39, 10.44], [-1.86, 0.7, 10.66], [-5.89, 4.8, 11.05], [-3.45, 0.02, 11.21], [-4.63, 1.31, 11.55], [-5.34, 6.13, 12.01], [-0.69, 0.6, 12.02], [-2.22, 3.87, 12.49], [-3.77, 5.87, 12.73], [-4.09, 2.23, 12.9], [-2.58, 7.03, 13.29], [-6.54, 6.28, 13.3], [-6.2, 3.46, 14.47], [-4.63, 2.7, 14.48], [-3.12, 7.5, 14.86], [-3.43, 3.87, 15.03], [-4.99, 5.87, 15.27], [-4.72, 1.43, 15.74], [-1.86, 3.62, 15.75], [-0.78, 0.72, 16.21], [-1.95, 2.02, 16.55], [-1.32, 4.96, 16.69], [-3.54, 1.35, 17.08], [-4.99, 7.37, 17.35], [-2.22, 7.64, 17.72], [-1.86, 5.96, 17.99], [-4.08, 2.34, 18.38], [-3.45, 5.28, 18.52], [-4.63, 6.58, 18.86], [-3.54, 3.68, 19.32], [-6.22, 5.87, 19.34], [-0.42, 1.43, 19.8], [-1.97, 3.44, 20.04], [-4.09, 7.5, 20.21], [-6.31, 4.6, 20.6], [-4.74, 3.84, 20.61], [-4.4, 1.02, 21.78], [-2.83, 0.27, 21.79], [-1.32, 5.07, 22.17], [-1.63, 1.43, 22.34], [-3.18, 3.44, 22.58], [-4.72, 6.72, 23.08], [-5.59, 1.16, 23.05], [-6.3, 5.94, 23.56], [-1.89, 7.32, 23.87], [-5.07, 2.54, 23.94], [-3.5, 6.7, 24.39], [-3.13, 5.02, 24.69], [-5.91, 5.11, 25.06], [-5.58, 3.4, 25.32], [-2.15, 0.07, 25.67], [-1.6, 3.05, 26.04], [-2.92, 4.24, 26.22], [-1.63, 1.38, 26.68], [-4.33, 3.23, 26.57], [-5.7, 6.65, 27.1], [-5.47, 0.87, 27.07], [-3.01, 5.39, 27.56], [-4.49, 2.08, 27.97], [-2.76, 1.28, 28.06], [-8.05, 6.04, 7.11], [-12.15, 5.31, 7.56], [-8.66, 1.97, 7.62], [-10.88, 6.39, 7.76], [-10.61, 0.81, 7.87], [-6.56, 3.84, 8.43], [-9.27, 6.12, 8.37], [-8.21, 3.03, 8.85], [-9.34, 4.46, 9.12], [-8.64, 7.38, 9.39], [-10.88, 3.79, 9.78], [-10.54, 2.11, 10.05], [-7.76, 2.39, 10.44], [-7.4, 0.7, 10.66], [-11.42, 4.8, 11.05], [-8.98, 0.02, 11.21], [-10.17, 1.31, 11.55], [-10.88, 6.13, 12.01], [-6.22, 0.6, 12.02], [-7.75, 3.87, 12.49], [-9.3, 5.87, 12.73], [-9.62, 2.23, 12.9], [-8.11, 7.03, 13.29], [-12.07, 6.28, 13.3], [-11.74, 3.46, 14.47], [-10.16, 2.7, 14.48], [-8.65, 7.5, 14.86], [-8.97, 3.87, 15.03], [-10.52, 5.87, 15.27], [-10.25, 1.43, 15.74], [-7.39, 3.62, 15.75], [-6.31, 0.72, 16.21], [-7.49, 2.02, 16.55], [-6.85, 4.96, 16.69], [-9.08, 1.35, 17.08], [-10.52, 7.37, 17.35], [-7.75, 7.64, 17.72], [-7.4, 5.96, 17.99], [-9.62, 2.34, 18.38], [-8.98, 5.28, 18.52], [-10.16, 6.58, 18.86], [-9.08, 3.68, 19.32], [-11.75, 5.87, 19.34], [-5.95, 1.43, 19.8], [-7.5, 3.44, 20.04], [-9.62, 7.5, 20.21], [-11.84, 4.6, 20.6], [-10.27, 3.84, 20.61], [-9.93, 1.02, 21.78], [-8.36, 0.27, 21.79], [-6.85, 5.07, 22.17], [-7.17, 1.43, 22.34], [-8.72, 3.44, 22.58], [-10.22, 6.68, 23.03], [-11.12, 1.22, 23.06], [-11.81, 5.99, 23.5], [-7.47, 7.28, 23.87], [-10.65, 2.58, 24.01], [-9.06, 6.6, 24.4], [-8.61, 4.94, 24.64], [-11.41, 5.26, 25.03], [-11.06, 3.58, 25.36], [-9.64, 7.57, 25.69], [-7.14, 2.76, 25.95], [-8.21, 4.19, 26.17], [-7.16, 1.1, 26.71], [-9.78, 3.48, 26.59], [-11.74, 6.87, 26.9], [-11.1, 1.25, 27.32], [-7.58, 5.12, 27.52], [-9.95, 2.41, 28.02], [-8.51, 1.12, 27.94], [-5.42, 2.22, 40.91], [-7.26, 6.36, 40.5], [-7.26, 3.8, 39.87], [-7.28, 0.56, 39.65], [-9.1, 5.63, 39.06], [-5.42, 2.41, 38.61], [-5.44, 0.15, 37.85], [-7.26, 4.76, 37.44], [-7.27, 2.18, 36.79], [-9.09, 6.55, 36.52], [-5.42, 3.97, 35.92], [-5.43, 0.84, 35.54], [-7.25, 6.28, 34.73], [-7.28, 3.16, 34.32], [-7.27, 0.54, 33.72], [-9.1, 4.92, 33.43], [-5.42, 2.33, 32.84], [-7.24, 6.9, 32.43], [-7.25, 4.69, 31.56], [-7.26, 1.53, 31.21], [-9.1, 6.52, 30.67], [-5.39, 3.3, 30.37], [-5.44, 0.62, 29.92], [-7.42, 4.63, 29.14], [-1.73, 2.22, 40.91], [-3.57, 6.36, 40.5], [-3.57, 3.8, 39.87], [-3.59, 0.56, 39.65], [-5.41, 5.63, 39.06], [-1.73, 2.41, 38.61], [-1.75, 0.15, 37.85], [-3.57, 4.76, 37.44], [-3.58, 2.18, 36.79], [-5.4, 6.55, 36.52], [-1.73, 3.97, 35.92], [-1.74, 0.84, 35.54], [-3.56, 6.28, 34.73], [-3.56, 3.16, 34.33], [-3.59, 0.53, 33.73], [-5.41, 4.94, 33.43], [-1.71, 2.29, 32.79], [-3.54, 6.92, 32.4], [-3.56, 4.69, 31.59], [-3.58, 1.51, 31.24], [-5.41, 6.49, 30.67], [-1.78, 3.31, 30.43], [-2.01, 0.63, 29.67], [-3.49, 4.93, 29.17], [-9.11, 2.22, 40.91], [-10.95, 6.36, 40.5], [-10.95, 3.8, 39.87], [-10.97, 0.56, 39.65], [-1.72, 5.63, 39.06], [-9.11, 2.41, 38.61], [-9.13, 0.15, 37.85], [-10.95, 4.76, 37.44], [-10.96, 2.18, 36.79], [-1.71, 6.55, 36.52], [-9.11, 3.97, 35.92], [-9.12, 0.84, 35.54], [-10.94, 6.28, 34.73], [-10.95, 3.15, 34.33], [-10.97, 0.53, 33.72], [-1.74, 4.94, 33.44], [-9.14, 2.27, 32.83], [-10.94, 6.92, 32.42], [-10.98, 4.68, 31.62], [-11.0, 1.45, 31.0], [-1.67, 6.53, 30.62], [-9.15, 3.29, 30.5], [-8.9, 0.74, 29.68], [-10.91, 4.89, 29.32]], "largest_force_eV_per_A": 0.053}, "run_times": ["structure search with the learned potential PET-MAD and D3 (216 atoms): 573 s on 16 vCPUs (AMD EPYC).", "r²SCAN+rVV10 potentials and edges of a bulk crystal in our DFT code (24 atoms): 6 s on 16 vCPUs (AMD EPYC).", "HSE06 band edges of a bulk crystal in our DFT code (24 atoms): 15 s on 16 vCPUs (AMD EPYC).", "r²SCAN+rVV10 relaxation of a slab in our DFT code, 3 runs (72 to 216 atoms): 52 to 305 s each on 16 vCPUs (AMD EPYC, Intel Xeon).", "r²SCAN+rVV10 single point of a slab in our DFT code, 3 runs (72 to 216 atoms): 78 to 320 s each on 16 vCPUs (AMD EPYC, Intel Xeon)."]}